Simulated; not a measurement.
{"formula": "Ra4Au", "space_group": "Pm-3m", "property": "Bader charges", "method": {"name": "r²SCAN, with Bader's analysis of the density", "program": "our DFT code", "known_error": "In our tests on over 100 crystals, our DFT code's and VASP's mean charges of an element differed by 0.01 e in the median, and by about 0.3 e at most, in perchlorates, where our DFT code's match a calculation with all the electrons."}, "notes": ["Sites are numbered by element in the order of the structure's list, and are given only where an element's atoms differ by 0.05 e or more.", "A Bader charge is not an oxidation state: in a salt it's usually smaller, and in an alloy it also counts how the atoms share the space.", "Our own script averages the atoms' charges, and gives any maximum of the density on a bond between two like atoms of a non-metal or metalloid to those atoms.", "Electrons between the atoms, as in an electride, count as an atom's unless the density has a maximum there.", "The values leave out spin–orbit coupling.", "The remaining notes are on the crystal's structure and ground state.", "Nearly all the compounds of Ra from which the hull is built are copies of like elements' compounds, so a missing competing phase is likelier than usual."], "structure": {"cell": {"a": 6.764}, "sites": [["Ra", "1a", 0, 0, 0], ["Ra", "3c", 0, 0.5, 0.5], ["Au", "1b", 0.5, 0.5, 0.5]], "relaxed_in": "r²SCAN", "starting_structure": "a guess, made by putting other elements into another crystal's structure, with its cell estimated from like compounds, by learned potentials and a fit to DFT's volumes"}, "values": {"mean_charges_e": {"Ra": 0.41, "Au": -1.63}, "charges_of_unlike_sites_e": {"Ra1": -0.06, "Ra2": 0.57}, "mean_basin_volumes_Å3": {"Ra": 65.1, "Au": 49.2}}, "ground_state": {"method": "r²SCAN", "program": "our DFT code", "energy_above_hull_meV_per_atom": 0, "magnetic_order": "none"}, "run_times": {"this_property": ["Our DFT code, r²SCAN single point with Bader charges (5 atoms, 500 k-points): 37 s on 4 vCPUs (Intel Xeon)."]}}